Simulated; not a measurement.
{"property": "ideal shear strength", "host": "InP", "host_structure": "zinc-blende", "load": "shear on (1 1 1) along [1 1 -2]", "guest": "Si on 1 of 8 In sites", "cell": "In7SiP8", "series": ["The ideal strength of zinc-blende InP in shear on (1 1 1) along [1 1 -2], with a guest on 1 of 8 In sites", "The ideal strength of zinc-blende InP in shear on (1 1 1) along [1 1 -2], by its share of Si on In sites"], "definition": "The crystal's (1 1 1) planes, whose normal is z, are sheared evenly towards [1 1 -2], which is x, with its atoms and the other five stresses relaxed. The guests form an ordered, neutral superlattice, whether or not so much would dissolve. Its planes of guests can set the peak, so a random solution's strength may be quite different. The ideal strength is the first peak of the true stress against the engineering strain, along a path that keeps the cell's periodicity and the symmetry that the load leaves. It is an upper bound for a crystal with no defects, and real ones usually fail far below it.", "method": "r²SCAN, PBEsol and RPBE each relaxed the crystal and followed its own path, in VASP 6.6.1 (a patched build), in a cell of 16 atoms with 216 k-points and Gaussian smearing of 0.1 eV. All values are from plane waves to 600 eV and the PAW datasets In_d_GW, Si and P_h. Stresses were corrected for the basis's Pulay stress. An optimiser of ours relaxed whatever the load's symmetry leaves free, until what was left should change the stress by about 1% or 0.02 GPa, though a point, even the peak, can be some 6% high where the crystal is about to give way. The highest point was then nudged, within that symmetry, and relaxed again more tightly. A fall of under 2% or 0.1 GPa isn't counted as a peak. The peak is the highest calculated point, so its strain can be off by half a step, and its stress can be about 2% low. HSE06 is a single point at r²SCAN's peak, on 8 k-points. Its stress is the slope of its energy along that path, with r²SCAN's change to the finer mesh added, so it only estimates its own peak. The runs had no spin, and at the highest stress a start from parallel moments found no lower state. With no load, the cell was also relaxed from a shake, which found nothing over 0.015 eV lower. It was then relaxed with each unlike bond of the guest pulled open by 1 Å, which found nothing over 0.01 eV lower. The pure host's path, on its own usual k-mesh, was tested near its highest stress, and further back if it was unstable there. The test took the phonons by finite displacements (Phonopy), at the 16 wavevectors of a supercell of 32 atoms with 48 k-points, and long waves in every direction from the elastic constants under that stress. It misses instabilities at other wavevectors, and any that has healed by that strain. Wavevectors are in the conventional cell's reciprocal vectors. Gaps are those on the k-mesh. There is no spin–orbit coupling, zero-point motion or temperature.", "known_errors": "Values of this sort haven't been checked against measurements. In a sample of cases, a finer k-mesh with less smearing moved most peaks by under 1%, but several metals' by up to 7%. Where a curve pauses, the mesh can also decide whether that pause counts as the first peak, and so change the value severalfold. Single points in a second code, our DFT code, on the same structures gave most peak stresses within 2%, and all over 1 GPa within 6%. Where PBEsol's peak was estimated in the same way as HSE06's, as a test, it missed that functional's own by 1% at the median, but by over 10% in a few cases. With free carriers the first slope is less certain than the peak. On the finer mesh with less smearing it rose by 6% with B in Si, though it didn't move with Si in AlN.", "peak_stress_GPa": {"r2SCAN": 3.63, "PBEsol": 2.9, "RPBE": 3.39, "HSE06": 3.91}, "agreement": "The methods span 1.01 GPa, or 29% of their mean size.", "strain_at_the_peak_percent": {"r2SCAN": 37.1, "PBEsol": 31.5, "RPBE": 35.0}, "how_the_path_ends": {"r2SCAN, PBEsol and RPBE": "The stress passes through a smooth peak."}, "earlier_instability": "Whether a distortion that the path forbids sets in earlier wasn't tested. In r²SCAN, in the pure host, no tested phonon or long wave is clearly unstable at a strain of 31.5%, where the stress is 96% of its highest.", "pure_host_peak_stress_on_the_same_k_points_GPa": {"r2SCAN": 4.76, "PBEsol": 3.98, "RPBE": 4.41}, "change_from_the_pure_host_percent": {"r2SCAN": -23.6, "PBEsol": -27.1, "RPBE": -23.0}, "agreement_on_the_change": "The methods agree on the sign. They span 4.1 percentage points, or 17% of their mean size.", "unstrained_crystal": {"space_group": "F-43m (216)", "conventional_cell_to_which_the_indices_refer_as_a_mean_over_the_supercell": {"r2SCAN": {"a_ang": 5.852}, "PBEsol": {"a_ang": 5.826}, "RPBE": {"a_ang": 5.964}}, "volume_that_the_guest_adds_good_to_about_1_r2SCAN_ang3": -11.3, "structure_r2SCAN": {"cell_ang": [[-2.389, 4.138, 6.757], [-2.389, -4.138, 6.757], [4.778, 0.0, 6.757]], "atoms_ang": ["P 0.000 0.000 2.354", "In 2.385 0.000 3.381", "P 2.558 0.000 5.972", "In -1.192 -2.065 3.381", "P -1.279 -2.216 5.972", "In 1.192 -2.065 6.754", "P 1.194 -2.068 9.292", "In -1.192 2.065 3.381", "P -1.279 2.216 5.972", "In 1.192 2.065 6.754", "P 1.194 2.068 9.292", "In -2.385 0.000 6.754", "P -2.388 0.000 9.292", "In 0.000 0.000 10.136", "P 0.000 0.000 12.668", "Si 0.000 0.000 0.000"]}}, "path_r2SCAN": {"columns": ["strain_percent", "stress_GPa", "energy_meV_per_atom", "volume_change_percent", "strain_along_z_percent", "the_In–P_bond_that_stretches_most_ang", "gap_eV"], "rows": ["0.0 | 0.0 | 0.0 | 0.0 | 0.0 | 2.597 | 0.0", "1.4 | 0.24 | 0.3 | 0.0 | 0.0 | 2.598 | 0.0", "3.5 | 0.57 | 1.6 | -0.1 | 0.1 | 2.599 | 0.0", "7.0 | 1.0 | 6.0 | -0.4 | 0.3 | 2.598 | 0.0", "10.5 | 1.4 | 12.5 | -0.8 | 0.5 | 2.598 | 0.0", "14.0 | 1.87 | 21.6 | -1.3 | 0.5 | 2.605 | 0.0", "17.5 | 2.32 | 33.2 | -1.9 | 0.4 | 2.618 | 0.0", "21.0 | 2.72 | 47.3 | -2.5 | 0.1 | 2.633 | 0.0", "24.5 | 3.07 | 63.6 | -3.2 | -0.2 | 2.653 | 0.0", "28.0 | 3.35 | 81.7 | -4.0 | -0.6 | 2.676 | 0.0", "31.5 | 3.53 | 101.3 | -4.9 | -1.1 | 2.705 | 0.0", "35.0 | 3.62 | 121.5 | -5.8 | -1.7 | 2.741 | 0.0", "37.1 | 3.63 | 133.9 | -6.4 | -2.0 | 2.768 | 0.0", "38.5 | 3.62 | 142.1 | -6.8 | -2.3 | 2.791 | 0.0", "39.4 | 3.61 | 147.3 | -7.1 | -2.4 | 2.81 | 0.0"]}, "path_PBEsol_strain_percent_and_stress_GPa": "0.0 0.0; 1.4 0.23; 3.5 0.54; 7.0 0.97; 10.5 1.33; 14.0 1.72; 17.5 2.1; 21.0 2.41; 24.5 2.67; 28.0 2.84; 31.5 2.9; 35.0 2.85", "path_RPBE_strain_percent_and_stress_GPa": "0.0 0.0; 1.4 0.26; 3.5 0.62; 7.0 1.17; 10.5 1.61; 14.0 2.02; 17.5 2.42; 21.0 2.76; 24.5 3.03; 28.0 3.24; 31.5 3.37; 35.0 3.39; 36.8 3.37", "at_the_highest_stress_r2SCAN": {"space_group": "Cm (8)", "stresses_xx_yy_zz_yz_xz_xy_GPa_tension_positive": [-0.01, -0.01, -0.01, 0.0, 3.63, 0.0], "bonds_in_the_cell_with_their_lengths_unstrained_and_here_ang": ["1 In–P: 2.60 to 2.77", "1 In–P: 2.60 to 2.76", "1 In–P: 2.53 to 2.60", "4 In–P: 2.60 to 2.67", "1 In–P: 2.53 to 2.59", "2 In–P: 2.54 to 2.57", "2 In–P: 2.60 to 2.63", "4 more sets", "2 In–P: 2.53 to 2.51", "2 Si–P: 2.35 to 2.33", "2 Si–P: 2.35 to 2.32"], "structure": {"cell_ang": [[0.306, 4.293, 6.62], [0.306, -4.293, 6.62], [6.908, 0.0, 6.62]], "atoms_ang": ["P 0.806 0.000 2.196", "In 3.196 0.000 3.591", "P 4.671 0.000 5.922", "In 0.042 -2.210 3.290", "P 1.163 -2.357 5.713", "In 3.623 -2.209 6.745", "P 4.499 -2.235 9.156", "In 0.042 2.210 3.290", "P 1.163 2.357 5.713", "In 3.623 2.209 6.745", "P 4.499 2.235 9.156", "In 0.354 0.000 6.564", "P 1.356 0.000 8.910", "In 3.720 0.000 9.984", "P 4.871 0.000 12.307", "Si -0.024 0.000 0.018"]}}, "gaps_there_on_HSE06's_mesh_eV": {"HSE06": 0.0, "r2SCAN": 0.0}, "run_times": ["r²SCAN relaxation of the crystal, in VASP, 2 runs (2 atoms): 41 to 186 s each on 16 vCPUs (AMD EPYC, Intel Xeon).", "r²SCAN relaxations of the crystal with its guest, in VASP (16 atoms): 997 s on 32 vCPUs (AMD EPYC).", "r²SCAN relaxation of the crystal, in VASP (16 atoms): 6,306 s on 32 vCPUs (AMD EPYC).", "r²SCAN relaxations along the path, in VASP, 10 runs (16 atoms): 1,261 to 7,177 s each on 32 vCPUs (AMD EPYC, Intel Xeon).", "r²SCAN relaxations along the path, in VASP, 7 runs (2 atoms): 278 to 1,731 s each on 16 vCPUs (AMD EPYC, Intel Xeon).", "r²SCAN phonons and stiffness of the unstrained crystal, in VASP (32 atoms): 2,566 s on 32 vCPUs (AMD EPYC).", "r²SCAN phonons and stiffness of the strained crystal, in VASP (32 atoms): 9,819 s on 32 vCPUs (Intel Xeon).", "r²SCAN single point at the peak, and a trial of moments, in VASP (16 atoms): 1,447 s on 32 vCPUs (Intel Xeon).", "HSE06 single point at the peak, in VASP (16 atoms): 1,457 s on 32 vCPUs (AMD EPYC).", "r²SCAN single point at the peak, in VASP (16 atoms): 62 s on 32 vCPUs (AMD EPYC).", "PBEsol relaxation of the crystal, in VASP (16 atoms): 226 s on 32 vCPUs (AMD EPYC).", "PBEsol relaxations along the path, in VASP, 4 runs (16 atoms): 715 to 5,230 s each on 32 vCPUs (AMD EPYC, Intel Xeon).", "PBEsol relaxation of the crystal, in VASP (2 atoms): 33 s on 16 vCPUs (AMD EPYC).", "PBEsol relaxations along the path, in VASP (2 atoms): 707 s on 16 vCPUs (AMD EPYC).", "RPBE relaxation of the crystal, in VASP (16 atoms): 332 s on 32 vCPUs (AMD EPYC).", "RPBE relaxations along the path, in VASP, 5 runs (16 atoms): 1,031 to 3,163 s each on 32 vCPUs (AMD EPYC, Intel Xeon).", "RPBE relaxation of the crystal, in VASP (2 atoms): 25 s on 16 vCPUs (Intel Xeon).", "RPBE relaxations along the path, in VASP (2 atoms): 771 s on 16 vCPUs (AMD EPYC)."]}